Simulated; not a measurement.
{"formula": "Ti3SnO7", "space_group": "P2_1/m", "property": "elastic stiffness", "method": {"name": "r²SCAN, from the stresses under small strains with the atoms relaxed, at 0 K", "program": "dft", "known_error": "In our tests of r²SCAN on semiconductors and insulators without moments, the bulk modulus was typically 6% from the measured one (167 crystals), and the shear modulus 4%, mostly too high (57)."}, "notes": ["The values leave out spin–orbit coupling.", "The remaining notes are on the crystal's structure and ground state.", "The gap in r²SCAN is typically 20 to 30% too narrow, by our tests."], "caution": "Some of these results are doubtful; see the notes after them.", "structure": {"cell": {"a": 6.561, "b": 3.779, "c": 10.748, "beta": 97.94}, "sites": [["Ti", "2e", 0.0485, 0.25, 0.3951], ["Ti", "2e", 0.1942, 0.25, 0.0649], ["Ti", "2e", 0.7497, 0.25, 0.156], ["Sn", "2e", 0.5007, 0.25, 0.6385], ["O", "2e", 0.0688, 0.25, 0.2169], ["O", "2e", 0.2397, 0.25, 0.8818], ["O", "2e", 0.3422, 0.25, 0.4505], ["O", "2e", 0.458, 0.25, 0.1235], ["O", "2e", 0.7484, 0.25, 0.3271], ["O", "2e", 0.8567, 0.25, 0.9806], ["O", "2e", 0.9684, 0.25, 0.5727]], "relaxed_in": "r²SCAN", "starting_structure": "a guess, made by putting other elements into another crystal's structure, and relaxing or resizing it with learned potentials"}, "values": {"bulk_modulus_GPa": null, "shear_modulus_GPa": null, "young_modulus_GPa": null, "poisson_ratio": null, "elastically_stable": null, "elastic_constants_GPa": null, "density_g_per_cm3": 4.71}, "ground_state": {"method": "r²SCAN", "program": "dft", "energy_above_hull_meV_per_atom": 36, "magnetic_order": "none"}, "notes_on_the_results": {"notes": ["A strain of about 1% moves atoms by up to 0.27 Å, too far for the stresses to be taken as linear in it, so there are no reliable elastic constants. The crystal is very soft along that motion, or unstable. Atoms of the site Sn move furthest, one of them roughly along b, under the strain ε₂ = +1%, ε₄ = −1.5% (x along a and y in the plane of a and b).", "A linear fit to the stresses all the same gives, in GPa, C₁₁ = 253, C₁₂ = 104, C₁₃ = 85.0, C₂₂ = 277, C₂₃ = 115, C₃₃ = 236, C₄₄ = 66.4, C₅₅ = 70.0, C₆₆ = 68.9, C₁₅ = 15.6, C₂₅ = −9.0, C₃₅ = 7.7, C₄₆ = −8.5 (atoms relaxed under strains of about 1%, x along a and y in the plane of a and b). Hill's mean of those gives a bulk modulus of 152 GPa and a shear modulus of 70.9 GPa. These numbers may be far off, and don't count as results."]}, "run_times": {"this_property": ["r²SCAN relaxation in a fixed cell for the elastic constants, 8 runs (22 atoms, 80 k-points): from 20 s (7 steps) to 1.9 min (12 steps) on 16 vCPUs (AMD EPYC), summing to 5.4 min."]}}